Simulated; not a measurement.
{"series": "incorporation of an adatom, as the top layers change (dopant: P; crystal: Si; face: (001)-2×1; cover: none)", "what_changes": "the top layers", "about": "These values are gathered from the members' own records, and the series may have further members that aren't given here. A pair of members is compared in the methods that have both. The methods disagree on it if two put it in opposite orders, each by more than any stated margin, and it's otherwise too close to tell if one is within that margin. Signs are counted likewise. A percentage is null where the mean size is within the margin. Agreement between methods doesn't show that they're right.", "quantities": [{"quantity": "the incorporation energy, in eV", "methods_and_checks": ["Plane-wave PAW DFT on slabs in the DFT code, with no zero-point terms. A learned potential proposed the structures, r²SCAN+rVV10 converged them, and any other method is a single point on those. This sort of energy hasn't been checked against measurements. RPBE has no dispersion term, so can put a state that dispersion binds, as it does a large adsorbed molecule, far too high. The methods' agreement is therefore also counted without it."], "members": [{"member": "the crystal's own", "r²SCAN+rVV10": -0.4, "HSE06-D3(BJ)": -0.37, "rev-vdW-DF2": -0.36, "RPBE": -0.34}, {"member": "with its top layer of As", "r²SCAN+rVV10": -0.25, "HSE06-D3(BJ)": -0.24, "rev-vdW-DF2": -0.26, "RPBE": -0.27}, {"member": "with its top layer of Ge", "r²SCAN+rVV10": -0.56, "HSE06-D3(BJ)": -0.56, "rev-vdW-DF2": -0.57, "RPBE": -0.56}, {"member": "with its top layer of Sb", "note": "Its own record lists a doubt.", "r²SCAN+rVV10": -0.89, "HSE06-D3(BJ)": -0.85, "rev-vdW-DF2": -0.85, "RPBE": -0.89}], "agreement": {"margin": 0.03, "all methods but RPBE": {"on_each_member's_sign": {"agree": 4, "disagree": 0}, "on_each_pair's_order": {"agree": 6, "disagree": 0}}, "all methods": {"on_each_member's_sign": {"agree": 4, "disagree": 0}, "on_each_pair's_order": {"agree": 6, "disagree": 0}}, "HSE06-D3(BJ) against r²SCAN+rVV10": {"on_each_member's_sign": {"agree": 4, "disagree": 0}, "on_each_pair's_order": {"agree": 6, "disagree": 0}, "mean_difference": 0.02, "mean_absolute_difference_as_percent_of_the_mean_size": 3.8, "mean_absolute_difference_in_changes_between_members_as_percent_of_their_mean_size": 6.7}, "rev-vdW-DF2 against r²SCAN+rVV10": {"on_each_member's_sign": {"agree": 4, "disagree": 0}, "on_each_pair's_order": {"agree": 6, "disagree": 0}, "mean_difference": 0.015, "mean_absolute_difference_as_percent_of_the_mean_size": 4.8, "mean_absolute_difference_in_changes_between_members_as_percent_of_their_mean_size": 9.6}, "RPBE against r²SCAN+rVV10": {"on_each_member's_sign": {"agree": 4, "disagree": 0}, "on_each_pair's_order": {"agree": 6, "disagree": 0}, "mean_difference": 0.01, "mean_absolute_difference_as_percent_of_the_mean_size": 3.8, "mean_absolute_difference_in_changes_between_members_as_percent_of_their_mean_size": 11.5}}}]}